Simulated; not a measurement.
{"formula": "CaPt4P6", "space_group": "C2/c", "property": "orbital make-up of the electronic states", "method": {"name": "r²SCAN, with Löwdin's projections of the states", "program": "our DFT code", "known_error": "In our tests on 61 crystals, our DFT code and VASP agreed within 0.05 eV on a centre and 1 point on a share nine times in ten, but another choice of orbitals often changes a share by 10 to 60% of itself, and typically moves a centre by 0.1 eV, or by 0.3 for an early metal's d and 0.7 for a metal's p."}, "notes": ["Our DFT code projects the states on free atoms' orbitals, made orthogonal by Löwdin's method, and our own script averages over energy, so counts and shares are approximate.", "A shell's centre is the mean energy of the middle 80% of its filled states, over all its element's atoms, and its marks are the means around their 10% and 90% points. Its count includes its share of the bonds, so a formally empty shell has one too.", "Energies are from the valence-band top, and states are counted down to −12 eV, or −17 for P 3p. A shell may have gaps between its marks, so its centre is a mean and needn't be a level. Weight in a distant band can pull a mark far out, and the centre too.", "The shares of the highest filled and the lowest empty state are means over any states that are degenerate with them. Those within 0.3 eV can differ, since a flatter band nearby can outweigh that state.", "The empty d shell of Ca is projected on for the shares, and not for the counts.", "The d shell of Ca is wide enough to take in part of the neighbours' states, so its weight in the filled states can be too high.", "These states are calculated without spin–orbit coupling, which would split Pt 5d."], "caution": "Some of these results are doubtful; see the notes after them.", "structure": {"cell": {"a": 8.194, "b": 7.996, "c": 11.469, "beta": 90.79}, "sites": [["Ca", "4e", 0, 0.0905, 0.25], ["Pt", "4a", 0, 0, 0], ["Pt", "4b", 0, 0.5, 0], ["Pt", "8f", 0.218, 0.2113, 0.7502], ["P", "8f", 0.1103, 0.4816, 0.6948], ["P", "8f", 0.1374, 0.2465, 0.9483], ["P", "8f", 0.2482, 0.3638, 0.4461]], "relaxed_in": "r²SCAN", "starting_structure": "a guess, made by putting other elements into another crystal's structure, and relaxing or resizing it with learned potentials"}, "values": {"filled_shells": {"Pt 5d": {"electrons_per_atom": 8.8, "centre_eV": -3.91, "lower_mark_eV": -6.3, "upper_mark_eV": -2.2}, "P 3p": {"electrons_per_atom": 3.6, "centre_eV": -4.09, "lower_mark_eV": -7.9, "upper_mark_eV": -0.9}}, "shares_within_0.3_eV_of_the_valence_band_top_percent": {"P 3p": 76, "Pt 5d": 12, "Ca 3d": 1, "the rest": 11}, "shares_within_0.3_eV_of_the_conduction_band_bottom_percent": {"P 3p": 25, "Pt 5d": 19, "Ca 3d": 6, "the rest": 50}, "shares_of_the_highest_filled_state_percent": {"P 3p": 81, "Pt 5d": 10, "Ca 3d": 1, "the rest": 8}, "shares_of_the_lowest_empty_state_percent": {"P 3p": 25, "Pt 5d": 23, "Ca 3d": 5, "the rest": 47}}, "ground_state": {"method": "r²SCAN", "program": "our DFT code", "energy_above_hull_meV_per_atom": 0, "magnetic_order": "none"}, "notes_on_the_results": {"notes": ["The rest of the states lies in shells that aren't named, such as most elements' outer s, or in no orbital, as between the atoms. At the conduction-band bottom it is so large that the named shells are a poor description. Most metals' empty p shells aren't projected on, so their neighbours' counts and shares take in part of that weight.", "The remaining notes are on the crystal's structure and ground state.", "In r²SCAN, a gap as narrow as this crystal's is often half the real one, or less."]}, "run_times": {"this_property": ["Our DFT code, r²SCAN single point with density of states, 2 runs (22 atoms, 75 k-points, 500-point k-mesh for the density of states): 48 to 65 s each on 16 vCPUs (AMD EPYC).", "Of these, the runs added for the analysis of the shells (methods run: r²SCAN) used 13 vCPU-minutes.", "Of these, the runs added for the analysis of the band edges (methods run: r²SCAN) used 17 vCPU-minutes.", "A calculation may also rest on runs that weren't added for it."]}}